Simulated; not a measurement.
{"formula": "Ra3USe7", "space_group": "Imm2", "property": "orbital make-up of the electronic states", "method": {"name": "r²SCAN+rVV10, with Löwdin's projections of the states", "program": "our DFT code", "known_error": "In our tests on 61 crystals, our DFT code and VASP agreed within 0.05 eV on a centre and 1 point on a share nine times in ten, but another choice of orbitals often changes a share by 10 to 60% of itself, and typically moves a centre by 0.1 eV, or by 0.3 for an early metal's d and 0.7 for a metal's p."}, "notes": ["Our DFT code projects the states on free atoms' orbitals, made orthogonal by Löwdin's method, and our own script averages over energy, so counts and shares are approximate.", "A shell's centre is the mean energy of the middle 80% of its filled states, over all its element's atoms, and its marks are the means around their 10% and 90% points. Its count includes its share of the bonds, so a formally empty shell has one too.", "Energies are from the valence-band top, and states are counted down to −12 eV, or −17 for U 6d and Se 4p. A shell may have gaps between its marks, so its centre is a mean and needn't be a level. Weight in a distant band can pull a mark far out, and the centre too.", "In reality the 5f states of U are much changed by spin–orbit coupling and by correlation, which are left out, so their figures are only a rough guide.", "The shares of the highest filled and the lowest empty state are means over any states that are degenerate with them. Those within 0.3 eV can differ, since a flatter band nearby can outweigh that state.", "The rest of the states lies in shells that aren't named, such as most elements' outer s, or in no orbital, as between the atoms. Most metals' empty p shells aren't projected on, so their neighbours' counts and shares take in part of that weight.", "The empty d shell of Ra is projected on for the shares, and not for the counts.", "The d shells of Ra and U are wide enough to take in part of the neighbours' states, so their weight in the filled states can be too high.", "These states are calculated without spin–orbit coupling, which would split Se 4p.", "The remaining notes are on the crystal's structure and ground state.", "Nearly all the compounds of Ra from which the hull is built are copies of like elements' compounds, so a missing competing phase is likelier than usual.", "A partly filled 5f shell has several states in r²SCAN, and a calculation can end in one that is up to 0.1 eV per atom above the lowest, with another gap and another ranking of the magnetic orders.", "The ground state's moments on uranium are the spins alone, without the orbital moments that spin–orbit coupling brings. The real moments on uranium, and their order, may be quite different, or they may vanish.", "r²SCAN puts the filled 5f levels of uranium too high and the empty ones too low, so the real gap may be much wider than r²SCAN's.", "r²SCAN+rVV10 can choose the wrong magnetic order, or give one to a crystal that really has none."], "caution": "The crystal's structure or ground state is in some doubt; see the notes after the results.", "values": {"filled_shells": {"U 6d": {"electrons_per_atom": 2.4, "centre_eV": null, "lower_mark_eV": null, "upper_mark_eV": -1.8}, "U 5f": {"electrons_per_atom": 2.9, "centre_eV": -0.75, "lower_mark_eV": -2.1, "upper_mark_eV": -0.1}, "Se 4p": {"electrons_per_atom": 4.8, "centre_eV": -2.45, "lower_mark_eV": -4.8, "upper_mark_eV": -1.1}}, "shares_within_0.3_eV_of_the_valence_band_top_percent": {"U 5f": 77, "Se 4p": 19, "Ra 6d": 2, "U 6d": 1, "the rest": 2}, "shares_within_0.3_eV_of_the_conduction_band_bottom_percent": {"U 5f": 62, "Se 4p": 30, "Ra 6d": 4, "U 6d": 1, "the rest": 4}, "shares_of_the_highest_filled_state_percent": {"U 5f": 65, "Se 4p": 30, "Ra 6d": 2, "the rest": 3}, "shares_of_the_lowest_empty_state_percent": {"Se 4p": 76, "Ra 6d": 12, "U 6d": 1, "U 5f": 1, "the rest": 10}}, "structure": {"cell": {"a": 5.875, "b": 12.625, "c": 9.644}, "sites": [["Ra", "2a", 0, 0, 0], ["Ra", "4d", 0, 0.2577, 0.2942], ["U", "2b", 0, 0.5, 0.9139], ["Se", "2a", 0, 0, 0.3599], ["Se", "4c", 0.2969, 0, 0.6928], ["Se", "4d", 0, 0.2728, 0.9491], ["Se", "4d", 0, 0.4056, 0.6232]], "relaxed_in": "r²SCAN+rVV10", "starting_structure": "a guess, made by putting other elements into another crystal's structure, with its cell estimated from like compounds, by learned potentials and a fit to DFT's volumes"}, "ground_state": {"method": "r²SCAN+rVV10", "program": "our DFT code", "energy_above_hull_meV_per_atom": 18, "magnetic_order": "antiferromagnetic"}, "notes_on_the_results": {"notes": ["Part of U 6d lies far down, among the s bands, which pull its lower mark down to −12.7 eV, and can pull its centre too, which comes out at −4.30 eV, so neither is given as a value.", "The remaining notes are on the crystal's structure and ground state.", "The ground state's band edges weren't searched for again with spin–orbit coupling, so its gap with that may be too wide."]}, "run_times": {"this_property": ["Our DFT code, r²SCAN+rVV10 single point with density of states, 2 runs (22 atoms, 108 k-points, 400-point k-mesh for the density of states, spin-polarised): 32 to 38 min each on 16 vCPUs (Intel Xeon).", "Of these, the runs added for the analysis of the shells (methods run: r²SCAN+rVV10) used 8.4 vCPU-hours.", "Of these, the runs added for the analysis of the band edges (methods run: r²SCAN+rVV10) used 10 vCPU-hours.", "A calculation may also rest on runs that weren't added for it."]}}